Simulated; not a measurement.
{"formula": "RaMnSbF", "space_group": "P4/nmm", "property": "effective masses", "method": {"name": "r²SCAN+rVV10 without spin–orbit coupling or phonons, as the bare bands' conductivity masses, averaged over each edge's carriers at 300 K", "program": "The DFT code and BoltzTraP2 26.3.1", "known_error": "We have no test on magnets, whose masses depend strongly on the functional."}, "notes": ["A carrier's mass is the harmonic mean over directions.", "The distance to the next band is the least at one k-point, among the states within 0.1 eV of the edge.", "Spin–orbit coupling on its heavy atoms can change the masses markedly.", "Spin–orbit coupling splits a degenerate valence top, and can make the holes' density-of-states mass lighter.", "The moments are held in their order, which a real crystal may have lost at 300 K. Another order, even of nearly the same energy, can halve or double a heavy mass.", "Values are capped at 50 mₑ. A heavier mass is only rough, and the interpolation's noise can make it far too light.", "The remaining notes are on the crystal's structure and ground state.", "Nearly all the compounds of Ra from which the hull is built are copies of like elements' compounds, so a missing competing phase is likelier than usual.", "Without a U, the gap in r²SCAN+rVV10 of a compound with moments on an open d shell can be several times too narrow.", "With spin–orbit coupling a gap in r²SCAN+rVV10 is usually too narrow, so it needn't be nearer the real one than the gap without.", "r²SCAN+rVV10 can choose the wrong magnetic order, or give one to a crystal that really has none."], "caution": "Some of these results are doubtful; see the notes after them.", "values": {"electron_mass_mₑ": 2.0, "electron_masses_by_direction_mₑ": {"in the ab plane": 1.7, "along c": 3.4}, "electron_density_of_states_mass_mₑ": 3.6, "effective_density_of_conduction_states_at_300_K_per_cm3": 1.7e+20, "conduction_bottom_at": "M", "distance_to_the_next_conduction_band_of_its_spin_eV": 0.0, "hole_mass_mₑ": 0.58, "hole_masses_by_direction_mₑ": {"in the ab plane": 0.39, "along c": "over 50"}, "hole_density_of_states_mass_mₑ": 3.0, "effective_density_of_valence_states_at_300_K_per_cm3": 1.3e+20, "valence_top_at": "Γ", "distance_to_the_next_valence_band_of_its_spin_eV": 0.0}, "structure": {"origin_choice": 2, "cell": {"a": 4.537, "c": 9.963}, "sites": [["Ra", "2c", 0.25, 0.25, 0.3489], ["Mn", "2a", 0.75, 0.25, 0], ["Sb", "2c", 0.25, 0.25, 0.841], ["F", "2b", 0.75, 0.25, 0.5]], "relaxed_in": "r²SCAN+rVV10", "starting_structure": "a guess, made by putting other elements into another crystal's structure, with its cell estimated from like compounds, by learned potentials and a fit to DFT's volumes"}, "ground_state": {"method": "r²SCAN+rVV10", "program": "dft", "energy_above_hull_meV_per_atom": 0, "magnetic_order": "antiferromagnetic"}, "notes_on_the_results": {"notes": ["Two bands of one spin meet at the conduction bottom, to within 5 meV.", "Holes, whose edge lies at Γ: 0.39 mₑ in the ab plane and 250 along c, with a harmonic mean of 0.58. Their density-of-states mass, with all bands and valleys, is 3.02 mₑ. Two bands of one spin meet at the edge, to within 5 meV.", "HSE06 puts the conduction bottom at Γ, so the electrons' masses may differ from these."]}, "run_times": {"this_property": ["r²SCAN+rVV10 single point with band energies, 6 runs (8 atoms, 192 k-points, spin-polarised): from 44 s (bands at 40 k-points) to 2.1 min (bands at 320 k-points) on 16 vCPUs (Intel Xeon), summing to 9.7 min.", "r²SCAN+rVV10 single point with band energies (8 atoms, 192 k-points, bands at 1 k-point, spin-polarised): 2.2 min on 4 vCPUs (Intel Xeon).", "BoltzTraP2, band interpolation and Boltzmann transport (8 atoms, 10 bands, 696 irreducible k-points): 24 s on 4 vCPUs (AMD EPYC).", "Together these used 2.7 vCPU-hours."]}}